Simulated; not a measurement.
{"formula": "La4MnSe7", "space_group": "Cm", "property": "Bader charges", "method": {"name": "r²SCAN+rVV10, with Bader's analysis of the density", "program": "our DFT code", "known_error": "In our tests on over 100 crystals, our DFT code's and VASP's mean charges of an element differed by 0.01 e in the median, and by about 0.3 e at most, in perchlorates, where our DFT code's match a calculation with all the electrons."}, "notes": ["A Bader charge is not an oxidation state: in a salt it's usually smaller, and in an alloy it also counts how the atoms share the space.", "Our own script averages the atoms' charges, and gives any maximum of the density on a bond between two like atoms of a non-metal or metalloid to those atoms.", "The remaining notes are on the crystal's structure and ground state.", "Without a U, the gap in r²SCAN+rVV10 of a compound with moments on an open d shell can be several times too narrow.", "r²SCAN+rVV10 can choose the wrong magnetic order, or give one to a crystal that really has none."], "values": {"mean_charges_e": {"La": 1.84, "Mn": 1.21, "Se": -1.22}, "mean_basin_volumes_Å3": {"La": 22.0, "Mn": 13.2, "Se": 33.5}}, "structure": {"cell": {"a": 13.618, "b": 4.175, "c": 12.253, "beta": 105.72}, "sites": [["La", "2a", 0, 0, 0], ["La", "2a", 0.1083, 0, 0.4507], ["La", "2a", 0.3104, 0, 0.2194], ["La", "2a", 0.6934, 0, 0.8046], ["Mn", "2a", 0.8775, 0, 0.5823], ["Se", "2a", 0.0307, 0, 0.7725], ["Se", "2a", 0.2762, 0, 0.6614], ["Se", "2a", 0.3365, 0, 0.962], ["Se", "2a", 0.4762, 0, 0.5039], ["Se", "2a", 0.6614, 0, 0.0636], ["Se", "2a", 0.7394, 0, 0.3757], ["Se", "2a", 0.9646, 0, 0.2251]], "relaxed_in": "r²SCAN+rVV10", "starting_structure": "a guess, made by putting other elements into another crystal's structure, and relaxing or resizing it with learned potentials"}, "ground_state": {"method": "r²SCAN+rVV10", "program": "our DFT code", "energy_above_hull_meV_per_atom": 69, "magnetic_order": "antiferromagnetic"}, "run_times": {"this_property": ["Our DFT code, r²SCAN+rVV10 single point with Bader charges (24 atoms, 72 k-points, spin-polarised): 2.0 min on 16 vCPUs (AMD EPYC)."]}}